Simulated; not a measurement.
{"property": "segregation of a dopant, solute or vacancy to a planar fault", "host": "TiN", "host_structure": "rock-salt", "fault": "coherent twin boundary through the cations on (1 1 1)", "guest": "Ni on a site of Ti", "series": ["Guests on sites of Ti at the coherent twin boundary through the cations on (1 1 1) in rock-salt TiN"], "definition": "A segregation energy is that of the cell with the guest at a site, less that with it at the reference, 7.4 Å from the fault's middle. A negative one means that the fault binds the guest. The crystal is mirrored across the boundary.", "method": "r²SCAN, with plane waves and PAW, in a fixed periodic cell of 252 sites, in which the faults lie 17 Å apart and the guest 9.0 Å from its images. The learned potential PET-MAD, which knows no charge, relaxed 12 starts, with the guest or its neighbours pushed off each site. r²SCAN relaxed every atom, from each ideal site and from a form off it, keeping each start's symmetry. The plane waves faded out smoothly about a cutoff of 510 eV, with Gaussian smearing of 0.2 eV, and energies are taken to zero width. It was relaxed on 3×3×1 k-points, and its energy is on 8×8×2. The DFT code's search for lower electronic states ran on each final structure, on the coarser mesh, and included magnetic ones. PBEsol and RPBE repeated the main sites as single points on r²SCAN's structures, at 480 and 480 eV. The structures were scaled by 0.993 for PBEsol and 1.010 for RPBE, which brings the pure host to that functional's own volume. There is no spin–orbit coupling, and no vibration or temperature. Neighbours are listed out to 2.58 Å, or to 1.22 times the nearest one's distance if that is more. The ideal sites, and any forms of the potential's, were relaxed both from a moment of 2 μB on the guest and from none. The guest was also pushed 0.3 Å and relaxed again, at the twin's own site along the normal and both ways in the plane, and at the farthest site along the normal.", "known_errors": "These segregation energies haven't been checked against measurements. Wider or longer cells, or denser k-meshes, moved the energies of ten substitutional solutes in nonmagnetic elemental metals by 0.005 eV (5%) on average, and at most by 0.02. Larger cells weren't tried in compounds. A search with three times the starts and no symmetry changed one of 13 cases drawn at random, none of them an interstitial, by over 0.01 eV. That was Ni in TiN, by 0.06, which can leave its site in several directions. A metal's expansion is an estimate, corrected by the finer mesh's stress and a guessed stiffness, and can differ by 0.05 Å from its relaxed structure's.", "doubts": ["Some of these results are doubtful; see the notes after them."], "segregation_energy_on_the_site_nearest_the_fault's_middle_eV": {"r2SCAN": 0.141}, "lowest_site_near_the_fault": {"height_ang": -2.48, "segregation_energy_eV": {"r2SCAN": -0.019, "PBEsol": -0.006, "RPBE": -0.003}}, "sites": [{"height_ang": 0.0, "segregation_energy_eV": {"r2SCAN": 0.141}, "r2SCAN": {"without_the_guest": {"neighbours_ang": "6 N at 2.159", "bader_charge_e": 1.68}, "neighbours_ang": "4 N at 2.053", "move_off_the_site_ang": 0.52, "bader_charge_e": 0.67, "moment_muB": 0.86, "segregation_on_the_coarser_mesh_eV": 0.049}}, {"height_ang": -2.48, "segregation_energy_eV": {"r2SCAN": -0.019, "PBEsol": -0.006, "RPBE": -0.003}, "r2SCAN": {"without_the_guest": {"neighbours_ang": "3 N at 2.096, 3 N at 2.116", "bader_charge_e": 1.88}, "neighbours_ang": "6 N at 2.122", "move_off_the_site_ang": 0.04, "bader_charge_e": 1.08, "moment_muB": 1.45, "segregation_on_the_coarser_mesh_eV": -0.073}}, {"height_ang": -4.94, "segregation_energy_eV": {"r2SCAN": -0.005}, "r2SCAN": {"without_the_guest": {"neighbours_ang": "3 N at 2.113, 3 N at 2.126", "bader_charge_e": 1.82}, "neighbours_ang": "3 N at 2.123, 3 N at 2.132", "move_off_the_site_ang": 0.03, "bader_charge_e": 1.07, "moment_muB": 1.45, "segregation_on_the_coarser_mesh_eV": -0.039}}, {"height_ang": -7.37, "role": "the reference", "stands_at_eV": 0.0, "r2SCAN": {"without_the_guest": {"neighbours_ang": "3 N at 2.111, 3 N at 2.120", "bader_charge_e": 1.83}, "neighbours_ang": "3 N at 2.121, 3 N at 2.131", "move_off_the_site_ang": 0.02, "bader_charge_e": 1.08, "moment_muB": 1.45}}], "change_in_the_fault's_energy_for_each_percent_of_those_sites_mJ_per_m2": {"about": "It's an estimate for dilute guests spread at random, with no segregation. One part sums the energies on the 3 atomic planes of Ti nearest the fault, and is uncertain by about 0.3, from the reference alone. The other is from the fault's own stress, as each per cent changes the lattice by −0.012%, taken as alike along all axes.", "r2SCAN": 1.3, "its_parts": {"from_the_sites": 2.1, "from_the_lattice": -0.8}}, "relaxation_volume_at_the_reference_from_the_cell's_pressure_r2SCAN_ang3": -0.7, "clean_fault_r2SCAN": {"energy_mJ_per_m2": 437, "expansion_along_the_normal_ang": 0.09, "volume_for_each_site_ang3": 9.53}, "perfect_crystal_r2SCAN": {"space_group": "Fm-3m (225)", "unstrained_cell_to_which_the_indices_refer": {"a_ang": 4.232, "b_ang": 4.232, "c_ang": 4.232, "alpha": 90.0, "beta": 90.0, "gamma": 90.0}, "bulk_modulus_at_fixed_shape_and_sites_GPa": 296}, "structures_r2SCAN": {"about": "The atoms are those nearest the guest, in Å from it, with z along the fault's normal.", "cell_ang": [[8.978, 0.0, 0.0], [-4.489, 7.775, 0.0], [0.0, 0.0, 34.388]], "at_a_height_of_0.0_ang": ["Ni 0.000 0.000 0.000", "N -1.538 -0.361 -1.312", "N -1.538 -0.360 1.312", "N 1.538 -0.361 -1.312", "N 1.538 -0.360 1.312", "Ti -1.523 -2.096 0.000", "Ti 1.523 -2.096 0.000", "N 0.000 2.322 -1.330", "N 0.000 2.322 1.330", "Ti 0.000 -1.203 -2.478", "Ti 0.000 -1.203 2.478", "Ti 3.013 0.499 0.000", "Ti -3.013 0.499 0.000", "Ti 1.467 1.381 -2.443", "Ti 1.467 1.381 2.443", "Ti -1.467 1.381 -2.443", "Ti -1.467 1.381 2.443", "N 0.000 -2.946 -1.294", "N 0.000 -2.946 1.294", "Ti 1.463 3.121 0.000", "Ti -1.463 3.121 0.000", "N 0.000 0.520 -3.694", "N 0.000 0.520 3.694"], "at_the_reference": ["Ni 0.000 0.000 0.000", "N -1.506 -0.870 -1.214", "N 0.000 1.739 -1.214", "N 1.506 -0.870 -1.214", "N 1.501 0.867 1.240", "N 0.000 -1.733 1.240", "N -1.501 0.867 1.240", "Ti 1.494 0.863 -2.424", "Ti 0.000 -1.725 -2.424", "Ti -1.494 0.863 -2.424", "Ti -1.485 -0.857 2.438", "Ti 0.000 1.715 2.438", "Ti 1.485 -0.857 2.438", "Ti 1.492 2.585 0.023", "Ti -1.492 -2.585 0.023", "Ti 2.985 0.000 0.023", "Ti 1.492 -2.585 0.023", "Ti -2.985 0.000 0.023", "Ti -1.492 2.585 0.023", "N 0.000 0.000 -3.643", "N 2.992 1.727 -1.204", "N 0.000 -3.455 -1.204", "N -2.992 1.727 -1.204", "N 2.993 -1.728 1.233", "N 0.000 3.456 1.233", "N -2.993 -1.728 1.233", "N 0.000 0.000 3.685"]}, "notes_on_the_results": {"doubts": ["The reference is the centred, magnetic form that r²SCAN prefers. "]}, "run_times": ["r²SCAN relaxation of the perfect crystal, in the DFT code (2 atoms): 21 s on 8 vCPUs (AMD EPYC).", "a search of a boundary's structures on the learned potential PET-MAD (28 atoms): 35 s on 16 vCPUs (Intel Xeon).", "r²SCAN relaxation of a fault, with single points of it and of the perfect crystal, in the DFT code (28 atoms): 541 s on 16 vCPUs (AMD EPYC).", "a search of a guest's sites and forms on the learned potential PET-MAD (252 atoms): 153 s on 16 vCPUs (AMD EPYC).", "r²SCAN runs of the wide cell without a guest, in the DFT code, 2 runs (252 atoms): 93 to 843 s each on 16 vCPUs (AMD EPYC).", "r²SCAN relaxation and single point of a guest at one site, in the DFT code, 16 runs (252 atoms): 1,013 to 9,860 s each on 32 vCPUs (AMD EPYC, Intel Xeon).", "r²SCAN relaxation and single point of a guest at one site, in the DFT code, 4 runs (252 atoms): 68 to 96 s each on one H100.", "PBEsol search for the perfect crystal's volume, in the DFT code (2 atoms): 8 s on 8 vCPUs (AMD EPYC).", "PBEsol single points on r²SCAN's structures, in the DFT code, 3 runs (252 atoms): 39 to 50 s each on one H100.", "RPBE search for the perfect crystal's volume, in the DFT code (2 atoms): 6 s on 8 vCPUs (AMD EPYC).", "RPBE single points on r²SCAN's structures, in the DFT code, 3 runs (252 atoms): 43 to 53 s each on one H100."]}